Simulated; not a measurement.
{"series": "Wet etching by F⁻, with 4 further water molecules: Si–NH₂, with NH₂ or OH on the centre", "what_changes": "the number of OH groups on the centre", "about": "These values are gathered from the members' own records, and the series may have further members that aren't given here. A pair of members is compared in the methods that have both. The methods disagree on it if two put it in opposite orders, each by more than any stated margin, and it's otherwise too close to tell if one is within that margin. Signs are counted likewise. A percentage is null where the mean size is within the margin. Agreement between methods doesn't show that they're right.", "quantities": [{"quantity": "the free-energy barrier at 25 °C, in kJ/mol, as the largest rise from the separate reactants, their complex or an intermediate", "methods_and_checks": ["Each cluster is a free molecule, whose name gives the bond that breaks after a dash, or as atoms 1 and 2 of its SMILES, and one step's rate isn't a film's etch rate. The functionals' values are def2-TZVPD single points by PySCF 2.15.1, in SMD water unless another continuum is named, on B3LYP-D4's structures, which a learned potential proposed, and with B3LYP-D4's vibrations. Any CCSD(T) is Psi4 1.11's DLPNO, with MP2's correction to the basis limit and ωB97M-V's solvation. The separate reactants are the cluster alone, and the etchant with its waters, each at 1 mol/L but for water, which is pure. Every method's barrier is along the path whose top is the lowest found by ωB97M-V, though it may start from a minimum beside that path, and every method's highest free energy is on that same path, which needn't be the lowest by the other methods. These calculations missed their check against measurements. ωB97M-V's barriers are 13 kJ/mol (17%) off on average for molecules in water, and order 49 of 53 clearly different pairs rightly, but its differences are about as far off as the measured ones are large. Against films' etch rates it's 27 kJ/mol (30%) off for Si, Ge and their compounds, and 44 (54%) too low for metals' oxides. It orders only 24 of 35 clear pairs of films rightly, and wrongly makes nitride faster than silica in dilute HF, and Ge slower than Si in H₂O₂."], "members": [{"member": "Si(NH₂)₃–NH₂", "note": "Associative.", "ωB97M-V": 70.3, "PBE0-D3(BJ)": 71.2, "r²SCAN-D4": 62.5, "LC-ωPBE-D3(BJ)": 76.6, "CCSD(T)": 76.7, "ωB97M-V in C-PCM": 73.8}, {"member": "Si(OH)₃–NH₂", "note": "Associative.", "ωB97M-V": 58.0, "PBE0-D3(BJ)": 59.6, "r²SCAN-D4": 51.2, "LC-ωPBE-D3(BJ)": 66.3, "CCSD(T)": 62.7, "ωB97M-V in C-PCM": 53.4}], "agreement": {"margin": 4.0, "all methods": {"on_each_member's_sign": {"agree": 2, "disagree": 0}, "on_each_pair's_order": {"agree": 1, "disagree": 0}}, "PBE0-D3(BJ) against ωB97M-V": {"on_each_member's_sign": {"agree": 2, "disagree": 0}, "on_each_pair's_order": {"agree": 1, "disagree": 0}, "mean_difference": 1.25, "mean_absolute_difference_as_percent_of_the_mean_size": 1.9, "mean_absolute_difference_in_changes_between_members_as_percent_of_their_mean_size": 5.7}, "r²SCAN-D4 against ωB97M-V": {"on_each_member's_sign": {"agree": 2, "disagree": 0}, "on_each_pair's_order": {"agree": 1, "disagree": 0}, "mean_difference": -7.3, "mean_absolute_difference_as_percent_of_the_mean_size": 11.4, "mean_absolute_difference_in_changes_between_members_as_percent_of_their_mean_size": 8.1}, "LC-ωPBE-D3(BJ) against ωB97M-V": {"on_each_member's_sign": {"agree": 2, "disagree": 0}, "on_each_pair's_order": {"agree": 1, "disagree": 0}, "mean_difference": 7.3, "mean_absolute_difference_as_percent_of_the_mean_size": 11.4, "mean_absolute_difference_in_changes_between_members_as_percent_of_their_mean_size": 16.3}, "CCSD(T) against ωB97M-V": {"on_each_member's_sign": {"agree": 2, "disagree": 0}, "on_each_pair's_order": {"agree": 1, "disagree": 0}, "mean_difference": 5.55, "mean_absolute_difference_as_percent_of_the_mean_size": 8.7, "mean_absolute_difference_in_changes_between_members_as_percent_of_their_mean_size": 13.8}, "ωB97M-V in C-PCM against ωB97M-V": {"on_each_member's_sign": {"agree": 2, "disagree": 0}, "on_each_pair's_order": {"agree": 1, "disagree": 0}, "mean_difference": -0.55, "mean_absolute_difference_as_percent_of_the_mean_size": 6.3, "mean_absolute_difference_in_changes_between_members_as_percent_of_their_mean_size": 65.9}}}, {"quantity": "the path's highest free energy above the separate reactants at 25 °C, in kJ/mol", "methods_and_checks": ["Each cluster is a free molecule, whose name gives the bond that breaks after a dash, or as atoms 1 and 2 of its SMILES, and one step's rate isn't a film's etch rate. The functionals' values are def2-TZVPD single points by PySCF 2.15.1, in SMD water unless another continuum is named, on B3LYP-D4's structures, which a learned potential proposed, and with B3LYP-D4's vibrations. Any CCSD(T) is Psi4 1.11's DLPNO, with MP2's correction to the basis limit and ωB97M-V's solvation. The separate reactants are the cluster alone, and the etchant with its waters, each at 1 mol/L but for water, which is pure. Every method's barrier is along the path whose top is the lowest found by ωB97M-V, though it may start from a minimum beside that path, and every method's highest free energy is on that same path, which needn't be the lowest by the other methods. These calculations missed their check against measurements. ωB97M-V's barriers are 13 kJ/mol (17%) off on average for molecules in water, and order 49 of 53 clearly different pairs rightly, but its differences are about as far off as the measured ones are large. Against films' etch rates it's 27 kJ/mol (30%) off for Si, Ge and their compounds, and 44 (54%) too low for metals' oxides. It orders only 24 of 35 clear pairs of films rightly, and wrongly makes nitride faster than silica in dilute HF, and Ge slower than Si in H₂O₂."], "members": [{"member": "Si(NH₂)₃–NH₂", "ωB97M-V": 70.3, "PBE0-D3(BJ)": 71.2, "r²SCAN-D4": 62.5, "LC-ωPBE-D3(BJ)": 76.6, "CCSD(T)": 76.7, "ωB97M-V in C-PCM": 73.8}, {"member": "Si(OH)₃–NH₂", "ωB97M-V": 58.0, "PBE0-D3(BJ)": 59.6, "r²SCAN-D4": 51.2, "LC-ωPBE-D3(BJ)": 66.3, "CCSD(T)": 62.7, "ωB97M-V in C-PCM": 53.4}], "agreement": {"margin": 4.0, "all methods": {"on_each_member's_sign": {"agree": 2, "disagree": 0}, "on_each_pair's_order": {"agree": 1, "disagree": 0}}, "PBE0-D3(BJ) against ωB97M-V": {"on_each_member's_sign": {"agree": 2, "disagree": 0}, "on_each_pair's_order": {"agree": 1, "disagree": 0}, "mean_difference": 1.25, "mean_absolute_difference_as_percent_of_the_mean_size": 1.9, "mean_absolute_difference_in_changes_between_members_as_percent_of_their_mean_size": 5.7}, "r²SCAN-D4 against ωB97M-V": {"on_each_member's_sign": {"agree": 2, "disagree": 0}, "on_each_pair's_order": {"agree": 1, "disagree": 0}, "mean_difference": -7.3, "mean_absolute_difference_as_percent_of_the_mean_size": 11.4, "mean_absolute_difference_in_changes_between_members_as_percent_of_their_mean_size": 8.1}, "LC-ωPBE-D3(BJ) against ωB97M-V": {"on_each_member's_sign": {"agree": 2, "disagree": 0}, "on_each_pair's_order": {"agree": 1, "disagree": 0}, "mean_difference": 7.3, "mean_absolute_difference_as_percent_of_the_mean_size": 11.4, "mean_absolute_difference_in_changes_between_members_as_percent_of_their_mean_size": 16.3}, "CCSD(T) against ωB97M-V": {"on_each_member's_sign": {"agree": 2, "disagree": 0}, "on_each_pair's_order": {"agree": 1, "disagree": 0}, "mean_difference": 5.55, "mean_absolute_difference_as_percent_of_the_mean_size": 8.7, "mean_absolute_difference_in_changes_between_members_as_percent_of_their_mean_size": 13.8}, "ωB97M-V in C-PCM against ωB97M-V": {"on_each_member's_sign": {"agree": 2, "disagree": 0}, "on_each_pair's_order": {"agree": 1, "disagree": 0}, "mean_difference": -0.55, "mean_absolute_difference_as_percent_of_the_mean_size": 6.3, "mean_absolute_difference_in_changes_between_members_as_percent_of_their_mean_size": 65.9}}}]}